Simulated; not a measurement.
{"formula": "FrZnGaF6", "space_group": "Imma", "property": "Bader charges", "method": {"name": "r²SCAN, with Bader's analysis of the density", "program": "our DFT code", "known_error": "In our tests on over 100 crystals, our DFT code's and VASP's mean charges of an element differed by 0.01 e in the median, and by about 0.3 e at most, in perchlorates, where our DFT code's match a calculation with all the electrons."}, "notes": ["A Bader charge is not an oxidation state: in a salt it's usually smaller, and in an alloy it also counts how the atoms share the space.", "Our own script averages the atoms' charges, and gives any maximum of the density on a bond between two like atoms of a non-metal or metalloid to those atoms.", "The values leave out spin–orbit coupling.", "The remaining notes are on the crystal's structure and ground state.", "Nearly all the compounds of Fr from which the hull is built are copies of like elements' compounds, so a missing competing phase is likelier than usual.", "The gap of a halide in r²SCAN is typically 25 to 35% too narrow, by our tests."], "values": {"mean_charges_e": {"Fr": 0.96, "Zn": 1.54, "Ga": 2.21, "F": -0.78}, "mean_basin_volumes_Å3": {"Fr": 40.0, "Zn": 8.5, "Ga": 6.4, "F": 14.0}}, "structure": {"cell": {"a": 7.298, "b": 7.343, "c": 10.382}, "sites": [["Fr", "4e", 0, 0.25, 0.6231], ["Zn", "4c", 0.25, 0.25, 0.25], ["Ga", "4a", 0, 0, 0], ["F", "4e", 0, 0.25, 0.3225], ["F", "4e", 0, 0.25, 0.9422], ["F", "16j", 0.1835, 0.0479, 0.1215]], "relaxed_in": "r²SCAN", "starting_structure": "a guess, made by putting other elements into another crystal's structure, with its cell estimated from like compounds, by learned potentials and a fit to DFT's volumes"}, "ground_state": {"method": "r²SCAN", "program": "our DFT code", "energy_above_hull_meV_per_atom": 0, "magnetic_order": "none"}, "run_times": {"this_property": ["Our DFT code, r²SCAN single point with Bader charges (18 atoms, 5×5×5 k-mesh): 39 s on 4 vCPUs (Intel Xeon)."]}}